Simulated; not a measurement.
{"material": "Pnma Sb₂S₃(100) on P2₁3 FeSi(110)", "family": "junctions of semiconductors and insulators", "design": {"substrate": "FeSi", "film": "Sb2S3", "fit": 1}, "method": "One abrupt interface between two stoichiometric slabs in vacuum, at 0 K, with the film strained to the substrate. Indices are on the axes of each space group's standard setting. Each crystal was relaxed beforehand in r²SCAN+rVV10 in VASP. The learned potential PET-MAD ranked its faces and endings, and with D3 chose the arrangement, and but for magnetic metals and some other magnets set the film's thinning and inner displacements and each slab's far face, which DFT holds as they are. r²SCAN+rVV10 in our DFT code (PAW, 480 eV, dipole correction) relaxed up to 6 Å on each side of the interface, and the same atoms of each slab alone, for up to three pairs of endings. The values are those of the pair with the highest work of separation less the cost of its two cuts, which is the potential's less what the bare slabs gain in DFT. Band edges are those of the unstrained bulk crystals in HSE06, plus any spin–orbit shift from r²SCAN in VASP, lined up by the atoms' potentials in each slab's middle, and followed to the interface along any field there.", "check_against_measurements": {"summary": "The valence offsets were compared with published measurements on 103 pairs, whatever face was measured, and the conduction offsets on 40, many of them derived from measured gaps. They were 0.91 and 0.93 eV off (root mean square). Half of the valence offsets were within 0.38 eV, but 19 missed by over 1 eV, and the worst by 3.9 eV. Sorted afterwards, those with a face that is said to be made neutral by a partly filled plane, or with a warning of a field, did no better than predicting no change, and those with a gap of over 6 eV were about 1.2 eV off. The work and the dipole are unchecked. About a fifth of the library was added after this comparison: most of its magnets, ordered alloys and semimetals, every crystal of over 24 atoms, and those with Pr, Nd or a noble gas.", "properties": {"valence offset": {"bar": "missed, with a mean error in a change of 0.92 eV, against a bar of 0.35 and 1.76 for predicting no change", "least_change_taken_as_resolved": "0.95 eV"}, "conduction offset": {"bar": "missed, with a mean error in a change of 0.70 eV, against a bar of 0.35 and 1.42 for predicting no change", "least_change_taken_as_resolved": "0.95 eV"}}}, "warnings": ["FeSi is taken to have no magnetic order, and so has no spin here, whether or not r²SCAN would give it a moment.", "Nothing tests how far the two crystals would react in time, or whether this interface could be grown. Other faces, endings or oxygen contents can give very different values."], "caution": "Some of these results are doubtful; see the notes after them.", "substrate": {"formula": "FeSi", "space_group": "P2_13", "lattice_lengths_A": [4.399, 4.399, 4.399], "face": "(110)", "cells_in_the_ending": 1, "outer_planes_before_relaxing": "Si, FeSi at 0.6 Å, Fe₂ at 1.3 Å, FeSi at 2.1 Å", "on_the_relaxed_bare_face": "each element's outermost atom lies at a depth of 0.0 Å for Si and 0.6 Å for Fe", "hse06_gap_eV": 1.46, "r2scan_rvv10_gap_without_spin_orbit_coupling_eV": 0.33, "spin_orbit_coupling_included": false, "bare_ionisation_energy_eV": 5.95, "bare_electron_affinity_eV": 4.5}, "film": {"formula": "Sb2S3", "space_group": "Pnma", "lattice_lengths_A": [11.443, 3.839, 11.22], "face": "(100)", "cells_in_the_ending": 1, "outer_planes_before_relaxing": "S, SbS at 0.8 Å, SbS at 1.9 Å, SbS at 2.8 Å", "on_the_relaxed_bare_face": "each element's outermost atom lies at a depth of 0.0 Å for S and 0.8 Å for Sb", "note": "The lattice lengths are the unstrained crystal's, and the bare levels the strained film's.", "hse06_gap_eV": 1.78, "r2scan_rvv10_gap_without_spin_orbit_coupling_eV": 1.47, "spin_orbit_coupling_included": true, "bare_ionisation_energy_eV": 5.77, "bare_electron_affinity_eV": 3.98}, "fit": "2 cells of Sb₂S₃(100) on 3 of FeSi(110), with [010] along [1-11], in 82.1 Å² and 272 atoms; the film is strained by −0.8% and −4.0% in the plane and +1.9% along its normal", "values": {"valence_offset_eV": -0.7, "conduction_offset_eV": -0.37, "work_of_separation_J_per_m2": 1.57, "shortest_distance_across_A": 2.06, "interface_dipole_eV": -0.88, "alignment": "staggered (type II), with the lower conduction edge in Sb₂S₃ and the higher valence edge in FeSi"}, "standard_errors": {}, "definitions": {"valence_offset_eV": "The film's valence edge less the substrate's.", "conduction_offset_eV": "The film's conduction edge less the substrate's.", "work_of_separation_J_per_m2": "The energy to part the interface into two relaxed slabs, with the film still strained.", "shortest_distance_across_A": "The shortest distance between an atom of the substrate and one of the film.", "interface_dipole_eV": "How far joining raises the film's levels against the substrate's, from where a common vacuum level puts them."}, "search": ["the learned potential PET-MAD, with D3's dispersion, relaxed 32 placings, and has a work of separation of 1.58 J/m² for this one", "FeSi ends, before relaxing and in one cell of its face, in Si, FeSi at 0.6 Å, Fe₂ at 1.3 Å, FeSi at 2.1 Å", "Sb₂S₃ ends, before relaxing and in one cell of its face, in S, SbS at 0.8 Å, SbS at 1.9 Å, SbS at 2.8 Å"], "other_endings": [], "bonding": "shortest distance across 2.06 Å (S–Si, the film's atom first); contacts within 1.17 times their covalent radii and 0.7 Å of both atoms' shortest: S–Si 6.1 per nm² at 2.06–2.52 Å, S–Fe 9.7 per nm² at 2.28–2.31 Å, Sb–Fe 2.4 per nm² at 2.56–2.57 Å, Sb–Si 2.4 per nm² at 2.73–2.76 Å", "structure": {"cell_A": [[4.399, 6.221, 0.0], [-8.797, 6.221, 0.0], [0.0, 0.0, 61.44]], "symbols": "Si Fe Si Fe Fe Fe Si Si Si Fe Si Fe Fe Fe Si Si Si Fe Si Fe Fe Fe Si Si Si Fe Si Fe Fe Fe Si Si Si Fe Si Fe Fe Fe Si Si Si Fe Si Fe Fe Fe Si Si Si Fe Si Fe Fe Fe Si Si Si Fe Si Fe Fe Fe Si Si Si Fe Si Fe Fe Fe Si Si Si Fe Si Fe Fe Fe Si Si Si Fe Si Fe Fe Fe Si Si Si Fe Si Fe Fe Fe Si Si Si Fe Si Fe Fe Fe Si Si Si Fe Si Fe Fe Fe Si Si Si Fe Si Fe Fe Fe Si Si Si Fe Si Fe Fe Fe Si Si Si Fe Si Fe Fe Fe Si Si Si Fe Si Fe Fe Fe Si Si Si Fe Si Fe Fe Fe Si Si Si Fe Si Fe Fe Fe Si Si Si Fe Si Fe Fe Fe Si Si Si Fe Si Fe Fe Fe Si Si Si Fe Si Fe Fe Fe Si Si Si Fe Si Fe Fe Fe Si Si S Sb S S Sb Sb S S Sb S S Sb S S Sb Sb S S Sb S S Sb S S Sb Sb S S Sb S S Sb S S Sb Sb S S Sb S S Sb S S Sb Sb S S Sb S S Sb S S Sb Sb S S Sb S S Sb S S Sb Sb S S Sb S S Sb S S Sb Sb S S Sb S", "substrate_atoms": 192, "positions_from_the_learned_potential_A": [[-1.74, 6.09, 6.52], [-3.93, 11.78, 7.09], [-2.65, 9.9, 7.11], [-0.47, 9.41, 7.74], [-2.67, 7.75, 7.9], [-6.1, 5.34, 8.65], [-0.42, 7.24, 8.43], [-3.99, 10.91, 9.18], [-1.79, 9.3, 9.55], [-3.92, 8.62, 10.12], [-2.6, 6.81, 10.12], [-0.49, 6.23, 10.83], [-2.69, 10.88, 11.0], [-1.71, 8.47, 11.68], [-4.8, 4.09, 11.68], [-4.0, 7.78, 12.24], [-1.8, 6.22, 12.66], [-3.9, 11.74, 13.23], [-2.6, 9.9, 13.23], [-0.5, 9.33, 13.93], [-2.7, 7.78, 14.08], [-6.1, 5.37, 14.78], [-0.4, 7.21, 14.78], [-4.0, 10.89, 15.35], [-1.8, 9.33, 15.77], [-3.9, 8.63, 16.34], [-2.6, 6.79, 16.34], [-0.5, 6.22, 17.04], [-2.7, 10.89, 17.19], [-1.7, 8.48, 17.89], [-4.8, 4.1, 17.89], [-4.0, 7.78, 18.46], [-1.8, 6.22, 18.88], [-3.9, 11.74, 19.45], [-2.6, 9.9, 19.45], [-0.5, 9.33, 20.15], [-2.7, 7.78, 20.3], [-6.1, 5.37, 21.0], [-0.4, 7.21, 21.0], [-4.0, 10.89, 21.57], [-1.8, 9.33, 21.99], [-3.9, 8.63, 22.56], [-2.6, 6.79, 22.56], [-0.5, 6.22, 23.26], [-2.7, 10.89, 23.41], [-1.7, 8.48, 24.12], [-4.8, 4.1, 24.12], [-4.0, 7.78, 24.68], [-1.8, 6.22, 25.1], [-3.91, 11.75, 25.66], [-2.6, 9.9, 25.66], [-0.49, 9.34, 26.36], [-2.69, 7.77, 26.51], [-6.12, 5.37, 27.2], [-0.41, 7.19, 27.23], [-4.0, 10.93, 27.77], [-1.8, 9.29, 28.17], [-3.89, 8.65, 28.7], [-2.64, 6.73, 28.87], [-4.87, 6.28, 29.43], [-2.67, 10.83, 29.57], [-1.75, 8.45, 30.35], [-4.89, 4.18, 30.19], [-4.0, 7.83, 30.81], [-6.14, 6.09, 6.52], [0.47, 5.55, 7.09], [1.75, 3.68, 7.11], [-4.87, 9.41, 7.74], [-7.07, 7.75, 7.9], [2.7, 5.34, 8.65], [-4.82, 7.24, 8.43], [0.41, 4.69, 9.18], [-6.19, 9.3, 9.55], [0.48, 2.4, 10.12], [-7.0, 6.81, 10.12], [-4.89, 6.23, 10.83], [1.71, 4.66, 11.0], [-6.11, 8.47, 11.68], [-4.8, 10.31, 11.68], [0.4, 1.56, 12.24], [-6.2, 6.22, 12.66], [0.5, 5.52, 13.23], [1.8, 3.68, 13.23], [-4.9, 9.33, 13.93], [-7.09, 7.78, 14.08], [2.7, 5.37, 14.78], [-4.8, 7.21, 14.78], [0.4, 4.67, 15.35], [-6.2, 9.33, 15.77], [0.5, 2.41, 16.34], [-7.0, 6.79, 16.34], [-4.9, 6.22, 17.04], [1.7, 4.67, 17.19], [-6.1, 8.48, 17.89], [-4.8, 10.32, 17.89], [0.4, 1.56, 18.46], [-6.2, 6.22, 18.88], [0.5, 5.52, 19.45], [1.8, 3.68, 19.45], [-4.9, 9.33, 20.15], [-7.09, 7.78, 20.3], [2.7, 5.37, 21.0], [-4.8, 7.21, 21.0], [0.4, 4.67, 21.57], [-6.2, 9.33, 21.99], [0.5, 2.41, 22.56], [-7.0, 6.79, 22.56], [-4.9, 6.22, 23.26], [1.7, 4.67, 23.41], [-6.1, 8.48, 24.12], [-4.8, 10.32, 24.12], [0.4, 1.56, 24.68], [-6.2, 6.22, 25.1], [0.49, 5.52, 25.66], [1.79, 3.68, 25.66], [-4.89, 9.34, 26.34], [-7.1, 7.77, 26.52], [2.68, 5.38, 27.24], [-4.81, 7.19, 27.21], [0.41, 4.7, 27.78], [-6.2, 9.32, 28.14], [0.48, 2.42, 28.72], [-7.01, 6.77, 28.91], [3.85, 6.28, 29.54], [1.73, 4.59, 29.61], [-6.07, 8.55, 30.26], [-4.76, 10.36, 30.18], [0.62, 1.86, 30.83], [2.65, 6.09, 6.52], [-3.93, 5.55, 7.09], [-2.65, 3.68, 7.11], [-0.47, 3.19, 7.74], [1.73, 7.75, 7.9], [-1.7, 5.34, 8.65], [-0.42, 1.02, 8.43], [-3.99, 4.69, 9.18], [-1.79, 3.08, 9.55], [0.48, 8.62, 10.12], [1.8, 6.81, 10.12], [3.91, 6.23, 10.83], [-2.69, 4.66, 11.0], [-1.71, 2.25, 11.68], [-0.4, 4.09, 11.68], [0.4, 7.78, 12.24], [2.6, 6.22, 12.66], [-3.9, 5.52, 13.23], [-2.6, 3.68, 13.23], [-0.5, 3.11, 13.93], [1.7, 7.78, 14.08], [-1.7, 5.37, 14.78], [-0.4, 0.99, 14.78], [-4.0, 4.67, 15.35], [-1.8, 3.11, 15.77], [0.5, 8.63, 16.34], [1.8, 6.79, 16.34], [3.9, 6.22, 17.04], [-2.7, 4.67, 17.19], [-1.7, 2.26, 17.89], [-0.4, 4.1, 17.89], [0.4, 7.78, 18.46], [2.6, 6.22, 18.88], [-3.9, 5.52, 19.45], [-2.6, 3.68, 19.45], [-0.5, 3.11, 20.15], [1.7, 7.78, 20.3], [-1.7, 5.37, 21.0], [-0.4, 0.99, 21.0], [-4.0, 4.67, 21.57], [-1.8, 3.11, 21.99], [0.5, 8.63, 22.56], [1.8, 6.79, 22.56], [3.9, 6.22, 23.26], [-2.7, 4.67, 23.41], [-1.7, 2.26, 24.12], [-0.4, 4.1, 24.12], [0.4, 7.78, 24.68], [2.6, 6.22, 25.1], [-3.9, 5.52, 25.66], [-2.6, 3.68, 25.67], [-0.49, 3.12, 26.36], [1.7, 7.77, 26.53], [-1.71, 5.37, 27.24], [-0.41, 0.98, 27.23], [-3.99, 4.7, 27.78], [-1.81, 3.08, 28.17], [0.48, 8.63, 28.73], [1.74, 6.74, 28.89], [-0.54, 6.25, 29.56], [-2.7, 4.57, 29.63], [-1.7, 2.29, 30.36], [-0.41, 4.12, 30.15], [0.54, 8.15, 30.86], [-4.66, 11.66, 54.92], [-0.48, 1.7, 54.18], [-5.63, 5.36, 54.12], [1.35, 7.42, 52.93], [-3.26, 10.68, 52.92], [-3.64, 3.94, 52.1], [0.3, 1.16, 51.92], [-1.45, 9.39, 51.04], [2.23, 6.78, 50.71], [-2.5, 3.14, 50.01], [-3.6, 10.92, 49.0], [-5.49, 5.27, 48.35], [-0.3, 1.58, 48.06], [-0.78, 8.93, 47.14], [-4.79, 11.76, 46.9], [-2.31, 3.02, 46.3], [-6.31, 5.84, 46.08], [2.0, 6.97, 45.15], [-1.61, 9.5, 44.87], [-3.5, 3.87, 44.2], [-4.6, 11.63, 43.16], [-0.52, 1.72, 42.52], [-5.7, 5.43, 42.23], [1.37, 7.41, 41.3], [-3.4, 10.8, 41.06], [-3.69, 3.98, 40.48], [0.31, 1.16, 40.24], [-1.4, 9.36, 39.32], [2.21, 6.83, 39.03], [-2.5, 3.15, 38.37], [-3.57, 10.74, 37.16], [-5.48, 4.88, 36.64], [-0.42, 1.47, 36.21], [-0.98, 8.98, 35.28], [-4.9, 11.7, 35.12], [-2.91, 2.26, 35.08], [-6.3, 5.89, 34.38], [-0.8, 0.68, 31.74], [-2.71, 10.1, 32.0], [-2.85, 3.72, 31.78], [-6.86, 8.55, 54.92], [1.72, 4.82, 54.18], [-3.43, 8.47, 54.12], [-0.85, 4.31, 52.93], [-5.45, 7.57, 52.92], [-1.44, 7.05, 52.1], [2.5, 4.27, 51.92], [-3.65, 6.28, 51.04], [0.03, 3.67, 50.71], [-0.3, 6.25, 50.01], [-5.8, 7.81, 49.0], [-3.29, 8.38, 48.35], [1.9, 4.69, 48.06], [-2.98, 5.82, 47.14], [-6.99, 8.65, 46.9], [-0.11, 6.13, 46.3], [-4.11, 8.95, 46.08], [-0.2, 3.86, 45.15], [-3.81, 6.39, 44.87], [-1.3, 6.98, 44.2], [-6.8, 8.52, 43.16], [1.68, 4.83, 42.52], [-3.5, 8.54, 42.23], [-0.83, 4.3, 41.3], [-5.6, 7.69, 41.06], [-1.49, 7.09, 40.48], [2.51, 4.27, 40.24], [-3.6, 6.25, 39.32], [0.01, 3.72, 39.03], [-0.3, 6.26, 38.37], [-5.84, 7.75, 37.37], [-3.27, 8.08, 36.72], [1.93, 4.7, 36.41], [-2.85, 5.68, 35.49], [-6.83, 8.41, 35.24], [0.78, 5.86, 34.46], [-4.18, 8.7, 34.44], [1.6, 3.68, 31.72], [-3.98, 6.38, 33.49], [-0.81, 6.86, 31.74]], "relaxed_positions_A": [[-1.74, 6.09, 6.52], [-3.93, 11.78, 7.09], [-2.65, 9.9, 7.11], [-0.47, 9.41, 7.74], [-2.67, 7.75, 7.9], [-6.1, 5.34, 8.65], [-0.42, 7.24, 8.43], [-3.99, 10.91, 9.18], [-1.79, 9.3, 9.55], [-3.92, 8.62, 10.12], [-2.6, 6.81, 10.12], [-0.49, 6.23, 10.83], [-2.69, 10.88, 11.0], [-1.71, 8.47, 11.68], [-4.8, 4.09, 11.68], [-4.0, 7.78, 12.24], [-1.8, 6.22, 12.66], [-3.9, 11.74, 13.23], [-2.6, 9.9, 13.23], [-0.5, 9.33, 13.93], [-2.7, 7.78, 14.08], [-6.1, 5.37, 14.78], [-0.4, 7.21, 14.78], [-4.0, 10.89, 15.35], [-1.8, 9.33, 15.77], [-3.9, 8.63, 16.34], [-2.6, 6.79, 16.34], [-0.5, 6.22, 17.04], [-2.7, 10.89, 17.19], [-1.7, 8.48, 17.89], [-4.8, 4.1, 17.89], [-4.0, 7.78, 18.46], [-1.8, 6.22, 18.88], [-3.9, 11.74, 19.45], [-2.6, 9.9, 19.45], [-0.5, 9.33, 20.15], [-2.7, 7.78, 20.3], [-6.1, 5.37, 21.0], [-0.4, 7.21, 21.0], [-4.0, 10.89, 21.57], [-1.8, 9.33, 21.99], [-3.9, 8.63, 22.56], [-2.6, 6.79, 22.56], [-0.5, 6.22, 23.26], [-2.7, 10.89, 23.41], [-1.7, 8.48, 24.12], [-4.8, 4.1, 24.12], [-4.0, 7.78, 24.68], [-1.8, 6.22, 25.1], [-3.9, 11.75, 25.66], [-2.6, 9.9, 25.67], [-0.48, 9.33, 26.35], [-2.69, 7.77, 26.52], [-6.11, 5.37, 27.21], [-0.41, 7.2, 27.24], [-3.98, 10.93, 27.77], [-1.79, 9.31, 28.15], [-3.88, 8.67, 28.72], [-2.65, 6.73, 28.86], [-4.89, 6.29, 29.48], [-2.68, 10.81, 29.58], [-1.74, 8.47, 30.33], [-4.89, 4.18, 30.18], [-3.97, 7.85, 30.83], [-6.14, 6.09, 6.52], [0.47, 5.55, 7.09], [1.75, 3.68, 7.11], [-4.87, 9.41, 7.74], [-7.07, 7.75, 7.9], [2.7, 5.34, 8.65], [-4.82, 7.24, 8.43], [0.41, 4.69, 9.18], [-6.19, 9.3, 9.55], [0.48, 2.4, 10.12], [-7.0, 6.81, 10.12], [-4.89, 6.23, 10.83], [1.71, 4.66, 11.0], [-6.11, 8.47, 11.68], [-4.8, 10.31, 11.68], [0.4, 1.56, 12.24], [-6.2, 6.22, 12.66], [0.5, 5.52, 13.23], [1.8, 3.68, 13.23], [-4.9, 9.33, 13.93], [-7.09, 7.78, 14.08], [2.7, 5.37, 14.78], [-4.8, 7.21, 14.78], [0.4, 4.67, 15.35], [-6.2, 9.33, 15.77], [0.5, 2.41, 16.34], [-7.0, 6.79, 16.34], [-4.9, 6.22, 17.04], [1.7, 4.67, 17.19], [-6.1, 8.48, 17.89], [-4.8, 10.32, 17.89], [0.4, 1.56, 18.46], [-6.2, 6.22, 18.88], [0.5, 5.52, 19.45], [1.8, 3.68, 19.45], [-4.9, 9.33, 20.15], [-7.09, 7.78, 20.3], [2.7, 5.37, 21.0], [-4.8, 7.21, 21.0], [0.4, 4.67, 21.57], [-6.2, 9.33, 21.99], [0.5, 2.41, 22.56], [-7.0, 6.79, 22.56], [-4.9, 6.22, 23.26], [1.7, 4.67, 23.41], [-6.1, 8.48, 24.12], [-4.8, 10.32, 24.12], [0.4, 1.56, 24.68], [-6.2, 6.22, 25.1], [0.5, 5.52, 25.66], [1.8, 3.68, 25.66], [-4.89, 9.34, 26.35], [-7.09, 7.77, 26.52], [2.7, 5.38, 27.23], [-4.8, 7.2, 27.24], [0.42, 4.69, 27.78], [-6.19, 9.33, 28.15], [0.51, 2.43, 28.73], [-7.0, 6.77, 28.89], [3.87, 6.31, 29.54], [1.73, 4.61, 29.6], [-6.1, 8.57, 30.29], [-4.78, 10.37, 30.18], [0.63, 1.85, 30.87], [2.65, 6.09, 6.52], [-3.93, 5.55, 7.09], [-2.65, 3.68, 7.11], [-0.47, 3.19, 7.74], [1.73, 7.75, 7.9], [-1.7, 5.34, 8.65], [-0.42, 1.02, 8.43], [-3.99, 4.69, 9.18], [-1.79, 3.08, 9.55], [0.48, 8.62, 10.12], [1.8, 6.81, 10.12], [3.91, 6.23, 10.83], [-2.69, 4.66, 11.0], [-1.71, 2.25, 11.68], [-0.4, 4.09, 11.68], [0.4, 7.78, 12.24], [2.6, 6.22, 12.66], [-3.9, 5.52, 13.23], [-2.6, 3.68, 13.23], [-0.5, 3.11, 13.93], [1.7, 7.78, 14.08], [-1.7, 5.37, 14.78], [-0.4, 0.99, 14.78], [-4.0, 4.67, 15.35], [-1.8, 3.11, 15.77], [0.5, 8.63, 16.34], [1.8, 6.79, 16.34], [3.9, 6.22, 17.04], [-2.7, 4.67, 17.19], [-1.7, 2.26, 17.89], [-0.4, 4.1, 17.89], [0.4, 7.78, 18.46], [2.6, 6.22, 18.88], [-3.9, 5.52, 19.45], [-2.6, 3.68, 19.45], [-0.5, 3.11, 20.15], [1.7, 7.78, 20.3], [-1.7, 5.37, 21.0], [-0.4, 0.99, 21.0], [-4.0, 4.67, 21.57], [-1.8, 3.11, 21.99], [0.5, 8.63, 22.56], [1.8, 6.79, 22.56], [3.9, 6.22, 23.26], [-2.7, 4.67, 23.41], [-1.7, 2.26, 24.12], [-0.4, 4.1, 24.12], [0.4, 7.78, 24.68], [2.6, 6.22, 25.1], [-3.9, 5.52, 25.66], [-2.6, 3.68, 25.67], [-0.49, 3.12, 26.35], [1.7, 7.77, 26.52], [-1.7, 5.36, 27.24], [-0.4, 0.98, 27.24], [-3.99, 4.71, 27.79], [-1.81, 3.08, 28.16], [0.49, 8.65, 28.74], [1.75, 6.75, 28.85], [-0.53, 6.27, 29.56], [-2.7, 4.56, 29.64], [-1.7, 2.29, 30.34], [-0.4, 4.13, 30.17], [0.55, 8.18, 30.88], [-4.62, 11.59, 55.21], [-0.44, 1.63, 54.46], [-5.59, 5.29, 54.41], [1.38, 7.35, 53.21], [-3.22, 10.61, 53.21], [-3.6, 3.87, 52.39], [0.34, 1.09, 52.2], [-1.41, 9.32, 51.32], [2.26, 6.71, 50.99], [-2.47, 3.07, 50.29], [-3.56, 10.85, 49.29], [-5.46, 5.2, 48.63], [-0.26, 1.51, 48.34], [-0.75, 8.86, 47.42], [-4.75, 11.69, 47.19], [-2.28, 2.95, 46.59], [-6.28, 5.77, 46.36], [2.04, 6.9, 45.44], [-1.57, 9.43, 45.15], [-3.46, 3.8, 44.49], [-4.57, 11.56, 43.45], [-0.48, 1.65, 42.8], [-5.66, 5.36, 42.52], [1.41, 7.34, 41.59], [-3.36, 10.73, 41.35], [-3.65, 3.91, 40.76], [0.35, 1.09, 40.53], [-1.37, 9.29, 39.61], [2.24, 6.76, 39.32], [-2.46, 3.08, 38.66], [-3.61, 10.76, 37.42], [-5.5, 4.84, 36.96], [-0.84, 1.54, 36.12], [-0.91, 8.79, 35.93], [-5.3, 11.81, 34.93], [-3.07, 2.34, 34.9], [-6.26, 5.79, 34.68], [-0.83, 0.69, 31.75], [-2.81, 10.04, 32.04], [-2.79, 3.72, 31.78], [-6.82, 8.48, 55.21], [1.76, 4.75, 54.46], [-3.4, 8.4, 54.41], [-0.82, 4.24, 53.21], [-5.42, 7.5, 53.21], [-1.4, 6.98, 52.39], [2.54, 4.2, 52.2], [-3.61, 6.21, 51.32], [0.06, 3.6, 50.99], [-0.27, 6.18, 50.29], [-5.76, 7.74, 49.29], [-3.26, 8.31, 48.63], [1.94, 4.62, 48.34], [-2.94, 5.75, 47.42], [-6.95, 8.58, 47.19], [-0.08, 6.06, 46.59], [-4.08, 8.88, 46.36], [-0.16, 3.79, 45.44], [-3.77, 6.32, 45.15], [-1.26, 6.91, 44.49], [-6.77, 8.45, 43.45], [1.72, 4.76, 42.8], [-3.46, 8.47, 42.52], [-0.79, 4.23, 41.59], [-5.56, 7.62, 41.35], [-1.45, 7.02, 40.76], [2.55, 4.2, 40.53], [-3.57, 6.18, 39.61], [0.04, 3.65, 39.32], [-0.27, 6.19, 38.66], [-6.07, 7.87, 37.63], [-3.54, 8.27, 37.16], [1.72, 4.71, 36.45], [-2.87, 5.54, 35.83], [-6.86, 8.36, 35.37], [0.64, 5.8, 34.41], [-4.24, 8.69, 34.74], [1.57, 3.75, 31.7], [-3.92, 6.32, 33.85], [-0.82, 6.89, 31.74]], "largest_force_eV_per_A": 0.042}, "notes_on_the_results": {"warnings": ["Alone, the slab of FeSi has states deep in its gap, as a face that isn't fully reconstructed does. Its bare levels, the dipole and the work may therefore be far from a real surface's, and so may the line-up where the crystals hardly bond.", "The joined cell has next to no gap in r²SCAN, so the offsets depend on how the states there are filled.", "The joined cell has rearranged, moving an atom of S in Sb₂S₃ by 2.7 Å, and another search could end elsewhere.", "The crystals have begun to react or mix, and the values include that. These atoms have lost at least half of their shortest bonds to their own crystal, and are bonded to the other: 3 S of Sb₂S₃ (from Sb to Si), 1 Sb of Sb₂S₃ (from S to Fe) and 1 S of Sb₂S₃ (from Sb to Fe)."]}, "run_times": ["structure search with the learned potential PET-MAD and D3 (272 atoms): 629 s on 16 vCPUs (AMD EPYC).", "r²SCAN+rVV10 potentials and edges of a bulk crystal in our DFT code, 2 runs (8 to 20 atoms): 6 s each on 16 vCPUs (AMD EPYC).", "HSE06 band edges of a bulk crystal in our DFT code, 2 runs (8 to 20 atoms): 10 to 18 s each on 16 vCPUs (AMD EPYC).", "r²SCAN+rVV10 relaxation of a slab in our DFT code, 3 runs (80 to 272 atoms): 61 to 1,938 s each on 16 vCPUs (Intel Xeon).", "r²SCAN+rVV10 single point of a slab in our DFT code, 3 runs (80 to 272 atoms): 45 to 806 s each on 16 vCPUs (Intel Xeon)."]}